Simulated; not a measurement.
{"material": "amorphous Ge₂₁Si₁₅Se₆₄", "family": "chalcogenide glasses", "design": {"Ge": 21, "As": 0, "Sb": 0, "Si": 15, "Ga": 0, "chalcogens": {"Se": 100}}, "nominal_atomic_percent": {"Ge": 21, "Si": 15, "Se": 64.0}, "method": "One small cell of this glass, which a learned potential quenched from the melt. r²SCAN-D3 in the DFT code relaxed the atoms without spin, in a cell whose volume the potential had set, and HSE06 was run on the result. A gap lies between a cell's highest filled and lowest empty levels at Γ. The gap without tail states leaves about four orbitals per hundred atoms out of each band. The formation energy is from the elements' crystals, with no correction. The quench is many orders of magnitude faster than any real melt's, and the glass has no hydrogen or pores, so a deposited film may be denser or lighter. This composition may crystallise or unmix when it is really melted. In tests r²SCAN-D3 lowered the potential's resting cells by 20 to 75 meV/atom, so the potential's structures are approximate.", "check_against_measurements": "None of these values has been checked against measurements.", "atoms_in_the_cell": {"Ge": 17, "Se": 52, "Si": 12}, "shows_crystalline_order": false, "formation_energy_ev_per_atom": -0.283, "r2scan_gap_ev": 1.069, "r2scan_gap_without_tail_states_ev": 1.615, "hse06_gap_ev": 1.557, "hse06_gap_without_tail_states_ev": 2.167, "relaxation": {"converged": true, "steps": 23, "energy_change_ev": -2.213, "largest_force_left_ev_per_angstrom": 0.049}, "structure_from_the_learned_potential": {"cubic_cell_side_angstrom": 13.693, "positions_angstrom": {"Ge": [[12.758, 6.631, 3.203], [13.081, 13.085, 1.58], [6.312, 3.261, 2.362], [3.316, 12.259, 11.872], [7.134, 10.185, 4.124], [11.006, 5.258, 0.232], [2.809, 1.679, 9.67], [1.056, 13.144, 12.615], [9.902, 6.103, 6.124], [0.936, 7.433, 10.348], [11.321, 8.786, 6.649], [11.81, 13.409, 10.341], [4.347, 4.642, 3.533], [11.836, 5.248, 10.821], [9.635, 12.58, 1.965], [5.924, 0.487, 9.725], [12.809, 11.278, 7.667]], "Se": [[7.698, 12.241, 0.662], [11.772, 7.019, 12.588], [7.574, 2.17, 10.056], [4.846, 0.415, 11.86], [5.136, 11.316, 3.163], [12.371, 4.579, 2.08], [0.968, 6.278, 4.575], [5.676, 8.495, 5.262], [11.087, 0.658, 1.35], [9.062, 12.946, 4.267], [10.513, 10.387, 1.715], [4.418, 0.874, 7.989], [8.903, 5.845, 1.229], [10.702, 0.679, 8.473], [2.175, 9.815, 4.71], [3.944, 3.772, 10.389], [13.593, 1.038, 11.182], [0.687, 5.025, 11.391], [2.265, 6.536, 8.452], [13.612, 9.09, 7.14], [8.628, 9.364, 12.272], [12.631, 11.216, 10.045], [7.407, 12.412, 9.209], [7.325, 8.672, 2.126], [10.826, 7.656, 4.471], [5.715, 6.935, 13.423], [3.748, 3.321, 5.537], [7.444, 1.855, 6.2], [1.195, 2.945, 8.248], [6.491, 3.256, 13.612], [8.08, 5.783, 11.187], [4.541, 10.602, 13.109], [2.836, 3.253, 2.179], [10.754, 3.905, 6.08], [10.645, 11.043, 6.695], [9.948, 13.407, 11.795], [13.228, 11.518, 13.488], [7.649, 5.608, 5.549], [5.881, 0.914, 2.857], [0.493, 13.182, 7.204], [8.812, 2.913, 3.073], [5.865, 8.601, 10.029], [1.245, 0.714, 0.957], [10.216, 7.298, 8.127], [13.626, 8.422, 1.905], [3.642, 7.849, 2.189], [13.045, 12.113, 3.771], [0.124, 2.152, 4.564], [10.984, 3.489, 12.394], [2.8, 13.614, 4.263], [2.801, 7.674, 11.958], [3.108, 10.97, 9.859]], "Si": [[7.064, 7.757, 11.779], [8.439, 10.076, 0.772], [7.754, 1.096, 4.081], [8.909, 0.326, 9.861], [4.203, 9.378, 3.817], [1.68, 8.066, 3.343], [7.368, 5.338, 13.316], [2.381, 2.176, 4.139], [2.015, 4.586, 9.547], [8.63, 3.569, 5.305], [0.609, 13.637, 4.941], [4.068, 9.41, 11.223]]}}, "structure_relaxed_by_dft": {"cubic_cell_side_angstrom": 13.693, "positions_angstrom": {"Ge": [[12.888, 6.669, 3.374], [13.038, 13.084, 1.402], [6.442, 3.274, 2.262], [3.222, 12.418, 11.707], [7.466, 9.799, 4.57], [11.087, 5.308, 0.202], [3.518, 2.642, 7.816], [0.958, 13.145, 12.488], [9.709, 6.039, 6.091], [0.82, 7.397, 10.659], [11.129, 8.827, 6.482], [11.743, 13.214, 10.256], [4.602, 4.973, 3.407], [12.167, 5.038, 10.903], [9.564, 12.494, 1.872], [5.711, 0.46, 9.663], [12.673, 11.227, 7.485]], "Se": [[7.551, 12.159, 0.711], [11.983, 6.959, 12.512], [7.494, 2.012, 9.913], [4.335, 0.808, 11.554], [5.552, 11.355, 4.118], [12.42, 4.742, 2.184], [0.928, 6.328, 4.917], [5.835, 8.27, 5.801], [10.997, 0.567, 1.183], [9.113, 12.885, 4.187], [10.406, 10.303, 1.644], [4.379, 0.461, 7.679], [9.01, 5.929, 1.194], [10.531, 0.421, 8.396], [2.348, 9.9, 5.384], [4.431, 4.096, 9.391], [13.601, 0.857, 10.831], [1.145, 4.926, 11.405], [2.165, 6.891, 8.546], [13.407, 9.009, 6.952], [8.282, 9.229, 12.435], [12.576, 11.031, 9.834], [7.076, 12.239, 9.404], [7.142, 8.607, 2.329], [10.655, 7.552, 4.411], [5.619, 6.51, 13.6], [3.827, 3.532, 5.502], [7.562, 1.649, 6.155], [1.249, 3.127, 8.13], [6.969, 3.006, 13.617], [8.005, 5.755, 11.183], [4.504, 10.961, 13.066], [3.055, 3.434, 2.185], [10.736, 3.924, 6.252], [10.453, 11.055, 6.573], [9.876, 13.134, 11.701], [13.246, 11.437, 13.377], [7.527, 5.357, 5.528], [5.923, 0.938, 2.73], [0.394, 13.098, 7.011], [8.926, 2.853, 3.103], [5.495, 8.345, 10.234], [1.087, 0.832, 0.756], [9.858, 7.449, 7.943], [13.661, 8.673, 2.443], [3.645, 8.163, 2.718], [13.161, 12.121, 3.599], [0.225, 2.194, 4.42], [11.255, 3.404, 12.584], [2.913, 0.045, 4.315], [2.366, 8.228, 12.415], [3.094, 11.02, 9.795]], "Si": [[6.776, 7.571, 11.941], [8.214, 9.941, 0.911], [7.796, 0.978, 3.963], [8.745, 0.08, 9.827], [4.44, 9.465, 4.525], [1.719, 8.288, 3.904], [7.486, 5.198, 13.333], [2.505, 2.29, 4.082], [2.207, 4.839, 9.379], [8.696, 3.414, 5.346], [0.667, 13.655, 4.775], [3.867, 9.512, 11.387]]}}, "run_times": ["a learned potential's quench at 0.5 K/ps in LAMMPS, 4 melts to a run, 4 runs (400 atoms): 4,343 to 5,666 s each on 4 vCPUs (AMD EPYC, Intel Xeon).", "a learned potential's quench of 6 small cells in LAMMPS (80 atoms): 234 s on 4 vCPUs (AMD EPYC).", "r²SCAN-D3 relaxation, 6 runs (80 to 81 atoms): 121 to 885 s each on 16 vCPUs (AMD EPYC, Intel Xeon).", "r²SCAN-D3 single point, 6 runs (80 to 81 atoms): 10 to 23 s each on 16 vCPUs (AMD EPYC).", "HSE06 single point, 6 runs (80 to 81 atoms): 28 to 57 s each on 16 vCPUs (AMD EPYC, Intel Xeon)."]}